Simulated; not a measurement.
{"formula": "YAuAl4Ge2", "space_group": "R-3m", "property": "Bader charges", "method": {"name": "r²SCAN, with Bader's analysis of the density", "program": "our DFT code", "known_error": "In our tests on over 100 crystals, our DFT code's and VASP's mean charges of an element differed by 0.01 e in the median, and by about 0.3 e at most, in perchlorates, where our DFT code's match a calculation with all the electrons."}, "notes": ["Sites are numbered by element in the order of the structure's list, and are given only where an element's atoms differ by 0.05 e or more.", "A Bader charge is not an oxidation state: in a salt it's usually smaller, and in an alloy it also counts how the atoms share the space.", "Our own script averages the atoms' charges, and gives any maximum of the density on a bond between two like atoms of a non-metal or metalloid to those atoms.", "Electrons between the atoms, as in an electride, count as an atom's unless the density has a maximum there.", "The values leave out spin–orbit coupling."], "values": {"mean_charges_e": {"Y": 1.69, "Au": -4.13, "Al": 1.85, "Ge": -2.48}, "charges_of_unlike_sites_e": {"Al1": 1.92, "Al2": 1.78}, "mean_basin_volumes_Å3": {"Y": 16.6, "Au": 39.3, "Al": 8.1, "Ge": 34.9}}, "structure": {"cell": {"a": 4.206, "c": 30.967}, "sites": [["Y", "3a", 0, 0, 0], ["Au", "3b", 0, 0, 0.5], ["Al", "6c", 0, 0, 0.1925], ["Al", "6c", 0, 0, 0.4169], ["Ge", "6c", 0, 0, 0.2775]], "relaxed_in": "r²SCAN", "starting_structure": "a guess, made by putting other elements into another crystal's structure, and relaxing or resizing it with learned potentials"}, "ground_state": {"method": "r²SCAN", "program": "our DFT code", "energy_above_hull_meV_per_atom": 0, "magnetic_order": "none"}, "run_times": {"this_property": ["Our DFT code, r²SCAN single point with Bader charges (8 atoms, 722 k-points): 18 s on 4 vCPUs (AMD EPYC)."]}}